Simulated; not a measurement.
{"material": "P-6m2 MoC(11-20) on R-3 La₄Ti₃O₁₂(0001)", "family": "metals on semiconductors and insulators", "design": {"substrate": "La4Ti3O12", "film": "MoC", "fit": 1}, "method": "One abrupt interface between two stoichiometric slabs in vacuum, at 0 K, with the film strained to the substrate. Indices are on the axes of each space group's standard setting. Each crystal was relaxed beforehand in r²SCAN+rVV10 in VASP. The learned potential PET-MAD ranked its faces and endings, and with D3 chose the arrangement, and but for magnetic metals and some other magnets set the film's thinning and inner displacements and each slab's far face, which DFT holds as they are. r²SCAN+rVV10 in our DFT code (PAW, 480 eV, dipole correction) relaxed up to 6 Å on each side of the interface, and the same atoms of each slab alone, for up to three pairs of endings. The values are those of the pair with the highest work of separation less the cost of its two cuts, which is the potential's less what the bare slabs gain in DFT. Band edges are those of the unstrained bulk crystals in HSE06, plus any spin–orbit shift from r²SCAN in VASP, lined up by the atoms' potentials in each slab's middle, and followed to the interface along any field there.", "check_against_measurements": {"summary": "The barriers were compared with published measurements on 249 pairs, whatever face was measured and with a pair's two barriers related by its measured gap, and were 0.45 eV off for electrons and 0.53 for holes (root mean square), with the largest misses on wide gaps. Their differences between two substrates under one metal beat predicting none, though for electrons only narrowly without the gaps of over 5 eV, but those between two metals on one substrate didn't: they were 0.44 eV off against 0.38, though 70% of those measured at 0.2 eV or more had the right sign. The works were compared with those of 62 pairs, mostly from liquid drops on ceramics or glass and then raised by 28% (the median by which the solid metals' calculated surface energies exceed their liquids' measured surface tensions), and were 0.76 J/m² too high on average, most of all on nitrides, SiC and diamond, and their differences were worse than predicting none (1.04 against 0.54 J/m²). The dipole is unchecked. Where two metals' barriers were calculated to differ by 0.65 eV or more, the measured difference was typically a third of that, so a ranking of metals is the calculation's, and may not hold in real contacts. The 25 electron barriers that were calculated at 0.6 eV or less, with 1.5 eV or more for holes, were 0.5 eV too low on average. About a fifth of the library was added after this comparison: most of its magnets, ordered alloys and semimetals, every crystal of over 24 atoms, and those with Pr, Nd or a noble gas. Eleven electron barriers with those metals, seven of them Cr's, were then 0.77 eV off, or 0.43 without Cr on BN, which was 2.2 eV too low. Three more were stopped unfinished.", "properties": {"electron barrier": {"bar": "missed, with an error in a change of substrate of 0.63 eV, against a bar of 0.40 and 1.31 for predicting no change", "least_change_taken_as_resolved": "0.65 eV"}, "hole barrier": {"bar": "missed, with an error in a change of substrate of 0.80 eV, against a bar of 0.40 and 1.71 for predicting no change", "least_change_taken_as_resolved": "0.8 eV"}}, "failed": {"a barrier's change between two metals on one substrate": "an error of 0.44 eV, against a bar of 0.40 and 0.38 for predicting no change", "work of separation": "an error in a change of 1.04 J/m², against a bar of 0.45 and 0.54 for predicting no change"}}, "known_limit": "Against measurements of liquid metals on crystals with a gap, this method's works of separation did worse than predicting no change. They are those of ideal, clean faces, and can be many times the measured ones, above all on diamond, SiC and nitrides. Our DFT code often warns that a k-mesh, which is shifted off Γ, lacks the crystal's symmetry. For 107 bulk crystals with that warning, the HSE06 gaps were within 0.1 eV of VASP's. Its effect on the slabs is untested.", "warnings": ["Nothing tests how far the two crystals would react in time, or whether this interface could be grown. Other faces, endings or oxygen contents can give very different values."], "caution": "Some of these results are doubtful; see the notes after them.", "substrate": {"formula": "La4Ti3O12", "space_group": "R-3", "lattice_lengths_A": [5.55, 5.55, 26.082], "face": "(0001)", "cells_in_the_ending": 1, "outer_planes_before_relaxing": "La, O₃ at 0.3 Å, Ti at 1.1 Å, LaO₃ at 2.4 Å", "on_the_relaxed_bare_face": "each element's outermost atom lies at a depth of 0.0 Å for La, 0.0 Å for O and 0.8 Å for Ti", "hse06_gap_eV": 4.5, "r2scan_rvv10_gap_without_spin_orbit_coupling_eV": 3.38, "spin_orbit_coupling_included": true, "bare_ionisation_energy_eV": 6.14, "bare_electron_affinity_eV": 1.64}, "film": {"formula": "MoC", "space_group": "P-6m2", "lattice_lengths_A": [2.909, 2.909, 2.82], "face": "(11-20)", "cells_in_the_ending": 1, "outer_planes_before_relaxing": "MoC, MoC at 1.5 Å, MoC at 2.9 Å", "on_the_relaxed_bare_face": "each element's outermost atom lies at a depth of 0.0 Å for Mo and 0.1 Å for C", "note": "The lattice lengths are the unstrained crystal's, and the bare levels the strained film's.", "bare_work_function_eV": 4.28}, "fit": "2 cells of MoC(11-20) on 1 of La₄Ti₃O₁₂(0001), with [0001] along [1-210], in 26.7 Å² and 89 atoms; the film is strained by −1.6% and −4.6% in the plane and +1.9% along its normal", "values": {"electron_barrier_eV": 0.51, "hole_barrier_eV": 3.98, "work_of_separation_J_per_m2": 2.16, "shortest_distance_across_A": 2.11, "interface_dipole_eV": 2.13}, "standard_errors": {"electron_barrier_eV": 0.2, "hole_barrier_eV": 0.2, "interface_dipole_eV": 0.2}, "definitions": {"electron_barrier_eV": "The substrate's conduction edge less the Fermi level.", "hole_barrier_eV": "The Fermi level less the substrate's valence edge.", "work_of_separation_J_per_m2": "The energy to part the interface into two relaxed slabs, with the film still strained.", "shortest_distance_across_A": "The shortest distance between an atom of the substrate and one of the film.", "interface_dipole_eV": "How far joining raises the film's levels against the substrate's, from where a common vacuum level puts them.", "standard_errors": "Rough allowances for tied endings, a field in a slab, charge in r²SCAN's bands or a semimetal's gap on the k-mesh. They aren't statistical, and leave out the method's own error."}, "search": ["the learned potential PET-MAD, with D3's dispersion, relaxed 32 placings, and has a work of separation of 2.43 J/m² for this one", "La₄Ti₃O₁₂ ends, before relaxing and in one cell of its face, in La, O₃ at 0.3 Å, Ti at 1.1 Å, LaO₃ at 2.4 Å", "MoC ends, before relaxing and in one cell of its face, in MoC, MoC at 1.5 Å, MoC at 2.9 Å"], "other_endings": [], "bonding": "shortest distance across 2.11 Å (Mo–O, the film's atom first); contacts within 1.17 times their covalent radii and 0.7 Å of both atoms' shortest: Mo–O 7.5 per nm² at 2.11–2.16 Å, C–La 3.7 per nm² at 2.48 Å", "structure": {"cell_A": [[5.55, 0.0, 0.0], [-2.775, 4.806, 0.0], [0.0, 0.0, 50.4]], "symbols": "La O O O Ti La O O O Ti O O O La Ti O O O La La O O O Ti La O O O Ti O O O La Ti O O O La La O O O Ti La O O O Ti O O O La Ti O O O La Mo C Mo C Mo C Mo C Mo C Mo C Mo C Mo C Mo C Mo C Mo C Mo C Mo C Mo C Mo C Mo C", "substrate_atoms": 57, "positions_from_the_learned_potential_A": [[-0.0, 3.21, 7.0], [3.93, 0.42, 7.03], [1.17, 1.2, 7.03], [3.22, 3.19, 7.03], [2.77, 1.6, 7.81], [5.55, 0.0, 8.94], [1.53, 2.73, 9.15], [-1.19, 2.11, 9.15], [-0.36, 4.77, 9.14], [0.0, 3.2, 10.28], [-1.54, 3.71, 11.34], [1.22, 4.29, 11.33], [0.34, 1.61, 11.34], [2.77, 1.6, 11.44], [2.77, 4.81, 12.62], [4.31, 1.14, 13.44], [1.6, 0.5, 13.44], [2.41, 3.17, 13.44], [0.0, 3.2, 13.74], [2.77, 1.6, 15.44], [-1.54, 3.67, 15.74], [1.17, 4.3, 15.74], [0.37, 1.64, 15.74], [0.0, 0.0, 16.55], [-0.0, 3.2, 17.74], [4.32, 1.08, 17.85], [1.55, 0.52, 17.85], [2.45, 3.2, 17.85], [2.77, 1.6, 18.93], [1.23, 2.12, 20.01], [4.0, 2.68, 20.01], [3.1, 0.0, 20.01], [0.0, 0.0, 20.13], [-0.0, 3.2, 21.31], [-1.24, 4.34, 22.13], [1.6, 3.71, 22.13], [-0.37, 1.57, 22.13], [2.77, 1.6, 22.43], [-2.77, 4.81, 24.13], [1.24, 2.07, 24.43], [3.95, 2.7, 24.43], [3.14, 0.04, 24.43], [0.0, 3.2, 25.25], [2.77, 1.59, 26.38], [-1.22, 4.16, 26.63], [1.5, 3.68, 26.65], [-0.32, 1.49, 26.44], [0.0, 0.02, 27.62], [4.09, 0.7, 28.72], [1.27, 1.18, 28.58], [3.04, 3.34, 28.92], [-0.02, 3.21, 28.78], [2.75, 1.53, 29.99], [1.46, 2.43, 31.06], [4.2, 2.02, 31.13], [-0.37, 4.67, 30.57], [2.79, 4.78, 31.01], [1.47, 0.02, 43.4], [0.09, 1.48, 43.32], [-1.3, 2.36, 42.0], [2.86, 3.98, 42.0], [-1.3, 4.78, 40.52], [0.09, 1.59, 40.52], [-1.3, 2.37, 39.05], [2.86, 4.0, 39.04], [-1.3, 4.77, 37.56], [0.09, 1.59, 37.57], [-1.3, 2.37, 36.09], [2.86, 3.99, 36.09], [-1.3, 4.76, 34.59], [0.09, 1.59, 34.58], [1.47, 2.42, 33.13], [2.87, 3.9, 33.27], [4.25, 0.02, 43.4], [2.86, 1.48, 43.32], [1.47, 2.36, 42.0], [0.09, 3.98, 42.0], [1.47, 4.78, 40.52], [2.86, 1.59, 40.52], [1.47, 2.37, 39.05], [0.09, 4.0, 39.04], [1.48, 4.77, 37.56], [2.86, 1.59, 37.57], [1.48, 2.37, 36.09], [0.09, 3.99, 36.09], [1.48, 4.76, 34.6], [2.86, 1.59, 34.57], [-1.3, 2.4, 33.14], [0.09, 3.86, 33.32]], "relaxed_positions_A": [[0.0, 3.21, 7.0], [3.93, 0.42, 7.03], [1.17, 1.2, 7.03], [3.22, 3.19, 7.03], [2.77, 1.6, 7.81], [5.55, 0.0, 8.94], [1.53, 2.73, 9.15], [-1.19, 2.11, 9.15], [-0.36, 4.77, 9.14], [0.0, 3.2, 10.28], [-1.54, 3.71, 11.34], [1.22, 4.29, 11.33], [0.34, 1.61, 11.34], [2.77, 1.6, 11.44], [2.77, 4.81, 12.62], [4.31, 1.14, 13.44], [1.6, 0.5, 13.44], [2.41, 3.17, 13.44], [0.0, 3.2, 13.74], [2.77, 1.6, 15.44], [-1.54, 3.67, 15.74], [1.17, 4.3, 15.74], [0.37, 1.64, 15.74], [0.0, 0.0, 16.55], [0.0, 3.2, 17.74], [4.32, 1.08, 17.85], [1.55, 0.52, 17.85], [2.45, 3.2, 17.85], [2.77, 1.6, 18.93], [1.23, 2.12, 20.01], [4.0, 2.68, 20.01], [3.1, 0.0, 20.01], [0.0, 0.0, 20.13], [0.0, 3.2, 21.31], [-1.24, 4.34, 22.13], [1.6, 3.71, 22.13], [-0.37, 1.57, 22.13], [2.77, 1.6, 22.43], [-2.77, 4.81, 24.13], [1.24, 2.07, 24.43], [3.95, 2.7, 24.43], [3.14, 0.04, 24.43], [0.0, 3.2, 25.25], [2.77, 1.59, 26.43], [-1.22, 4.2, 26.59], [1.52, 3.69, 26.61], [-0.33, 1.51, 26.45], [0.0, 0.01, 27.61], [4.05, 0.63, 28.71], [1.25, 1.16, 28.59], [3.06, 3.29, 28.85], [-0.01, 3.2, 28.84], [2.74, 1.54, 30.01], [1.47, 2.49, 31.0], [4.22, 2.01, 31.08], [-0.42, 4.69, 30.61], [2.75, 4.76, 30.99], [1.49, 0.05, 43.44], [0.1, 1.5, 43.36], [-1.29, 2.38, 42.04], [2.88, 4.01, 42.04], [-1.29, 4.8, 40.56], [0.1, 1.62, 40.56], [-1.29, 2.4, 39.09], [2.88, 4.02, 39.08], [-1.28, 4.8, 37.6], [0.1, 1.62, 37.61], [-1.29, 2.39, 36.13], [2.88, 4.02, 36.12], [-1.29, 4.79, 34.63], [0.1, 1.63, 34.64], [1.47, 2.41, 33.16], [2.89, 3.89, 33.31], [4.26, 0.05, 43.44], [2.88, 1.5, 43.36], [1.49, 2.38, 42.04], [0.1, 4.01, 42.04], [1.49, 4.8, 40.56], [2.88, 1.62, 40.56], [1.49, 2.4, 39.09], [0.1, 4.02, 39.08], [1.49, 4.8, 37.6], [2.88, 1.61, 37.61], [1.49, 2.39, 36.13], [0.1, 4.02, 36.12], [1.49, 4.79, 34.63], [2.88, 1.63, 34.61], [-1.27, 2.39, 33.16], [0.1, 3.88, 33.32]], "largest_force_eV_per_A": 0.03}, "notes_on_the_results": {"warnings": ["The Fermi level has reached r²SCAN's own conduction band, whose carriers hold it back, so the barriers are less sure. The edges are read just behind the relaxed atoms."]}, "run_times": ["structure search with the learned potential PET-MAD and D3 (89 atoms): 194 s on 16 vCPUs (AMD EPYC).", "r²SCAN+rVV10 potentials and edges of a bulk crystal in our DFT code (19 atoms): 8 s on 16 vCPUs (AMD EPYC).", "HSE06 band edges of a bulk crystal in our DFT code (19 atoms): 15 s on 60 vCPUs (AMD EPYC).", "r²SCAN+rVV10 relaxation of a slab in our DFT code, 3 runs (32 to 89 atoms): 42 to 342 s each on 16 vCPUs (Intel Xeon).", "r²SCAN+rVV10 single point of a slab in our DFT code, 3 runs (32 to 89 atoms): 51 to 383 s each on 16 vCPUs (Intel Xeon)."]}